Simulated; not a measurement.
{"formula": "Ba2AuAt", "space_group": "R-3m", "property": "plasma frequency and Fermi velocity", "method": {"name": "r²SCAN+rVV10", "program": "The DFT code and BoltzTraP2 26.3.1", "known_error": "In our tests on 28 metals, its plasma frequencies missed the measured ones by 13% in the median and were mostly too high, most of all in the magnets Fe and FeSn, at 1.7 and 2.6 times the measured."}, "notes": ["BoltzTraP2 interpolated the bands from 2891 irreducible k-points. The sums over the Fermi surface are at 300 K, without spin–orbit coupling. The plasma frequency is Drude's, unscreened. All electrons are taken to have one mean free path λ, which isn't calculated. Correlations that make electrons heavier are left out.", "The remaining notes are on the crystal's structure and ground state.", "Nearly all the compounds of At from which the hull is built are copies of like elements' compounds, so a missing competing phase is likelier than usual.", "Spin–orbit coupling, left out unless a result names it, is strong in At. In our r²SCAN tests it raised four astatides' formation energies by 0.2 eV per At atom, lowered KAtF₄'s by as much, and narrowed the astatides' gaps by up to 0.9 eV.", "The ground state's two gaps alone don't show whether spin–orbit coupling has inverted the bands."], "caution": "Some of these results are doubtful; see the notes after them.", "values": {"plasma_frequency_eV": 1.2, "rms_fermi_velocity_1e5_m_per_s": 3.32, "resistivity_times_mean_free_path_1e-16_ohm_m2": 119, "lowest_plasma_frequency_eV": 0.66, "highest_plasma_frequency_eV": 1.39, "resistivity_times_mean_free_path_along_best_axis_1e-16_ohm_m2": 89.9, "resistivity_times_mean_free_path_along_worst_axis_1e-16_ohm_m2": 343}, "structure": {"cell": {"a": 4.672, "c": 26.696}, "sites": [["Ba", "6c", 0, 0, 0.2654], ["Au", "3a", 0, 0, 0], ["At", "3b", 0, 0, 0.5]], "relaxed_in": "r²SCAN+rVV10", "starting_structure": "a guess, made by putting other elements into another crystal's structure, with its cell estimated from like compounds, by learned potentials and a fit to DFT's volumes"}, "ground_state": {"method": "r²SCAN+rVV10", "program": "dft", "energy_above_hull_meV_per_atom": 0, "magnetic_order": "none"}, "notes_on_the_results": {"notes": ["The plasma frequency is 1.39 eV in the ab plane and 0.66 along c, with a root mean square of 1.20. On their own k-mesh, these sums have 0.21 states per eV and atom at the Fermi level.", "The resistivity times λ is 89.9 × 10⁻¹⁶ Ω m² in the ab plane and 343 along c, with a harmonic mean of 119.", "In this method it has few carriers, whose number rests on a slight overlap of the bands, so these figures are only rough."]}, "run_times": {"this_property": ["r²SCAN+rVV10 single point with band energies, 2 runs (4 atoms, 196 k-points): 23 s (bands at 58 k-points) and 31 s (bands at 144 k-points) on 4 vCPUs (Intel Xeon).", "r²SCAN+rVV10 single point with band energies, 7 runs (4 atoms, 196 k-points): from 13 s (bands at 320 k-points) to 95 s (bands at 2,891 k-points) on 16 vCPUs (Intel Xeon), summing to 3.4 min.", "BoltzTraP2, band interpolation and Boltzmann transport, 5 runs (4 atoms, 2 bands): from 2 s (144 irreducible k-points) to 55 s (2,891 irreducible k-points) on 4 vCPUs (AMD EPYC), summing to 71 s.", "Together these used 63 vCPU-minutes."]}}